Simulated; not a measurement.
{"formula": "Ba4YIr3O12", "space_group": "C2/m", "property": "lattice thermal conductivity", "of": {"temperature_K": 300}, "method": {"name": "harmonic phonons by finite displacements in r²SCAN", "program": "Our DFT code for the forces and phonopy 4.13 for the interpolation, with our own scripts for the force constants and sums", "known_error": "In our tests of r²SCAN, 11 of 136 crystals with a measured structure had an imaginary mode, and in 7 crystals whose lowest mode was at 20i to 73i cm⁻¹, VASP's lay within 9 cm⁻¹ of it."}, "notes": ["The electrons are smeared by 0.15 eV, which weakens any anomaly that comes from the Fermi surface.", "The k-points can move a metal's low modes far: in our tests a denser mesh raised one by half in one metal, and made a large imaginary one real in another.", "The spectrum is that of this magnetic state, and weak moments that the real metal lacks could hide an instability.", "Wavevectors q are in the reciprocal axes of the conventional cell.", "The values leave out spin–orbit coupling.", "The remaining notes are on the crystal's structure and ground state.", "The ground state's two gaps alone don't show whether spin–orbit coupling has inverted the bands.", "The magnetic orders were compared without spin–orbit coupling, which is strong on Ir, and can change which is lowest.", "r²SCAN can choose the wrong magnetic order, or give one to a crystal that really has none."], "caution": "Some of these results are doubtful; see the notes after them.", "values": {"conductivity_W_per_m_K": null}, "structure": {"cell": {"a": 10.121, "b": 5.928, "c": 10.431, "beta": 110.66}, "sites": [["Ba", "4i", 0.1278, 0, 0.3859], ["Ba", "4i", 0.2833, 0, 0.8586], ["Y", "2a", 0, 0, 0], ["Ir", "2d", 0, 0.5, 0.5], ["Ir", "4i", 0.4217, 0, 0.2421], ["O", "4i", 0.2286, 0, 0.1189], ["O", "4i", 0.3798, 0, 0.6186], ["O", "8j", 0.0321, 0.2613, 0.8645], ["O", "8j", 0.1153, 0.2608, 0.6315]], "relaxed_in": "r²SCAN", "starting_structure": "a guess, made by putting other elements into another crystal's structure, and relaxing or resizing it with learned potentials"}, "ground_state": {"method": "r²SCAN", "program": "our DFT code", "energy_above_hull_meV_per_atom": 0, "magnetic_order": "antiferromagnetic"}, "notes_on_the_results": {"notes": ["No conductivity was calculated, since the Boltzmann equation needs every phonon to be real.", "The imaginary modes weren't calculated again with more k-points, although too few can make one where the bands are steep.", "There are imaginary modes at 2 of the 6 wavevectors that were calculated. The lowest calculated mode is 87i cm⁻¹ at q = (1, 0, 1/2). It has 78% of its kinetic energy on O, 12% on Ir and 10% on Ba. O moves furthest. So in r²SCAN the crystal would distort at 0 K, but that functional can invent such a mode in a magnetic metal. In our test it gave a stable ferromagnet (hcp Co) a mode of about 250i cm⁻¹ in two codes, where PBEsol has a real one at 266 cm⁻¹.", "The remaining notes are on the crystal's structure and ground state.", "Without a U, the gap in r²SCAN of a compound with moments on an open d shell can be several times too narrow."]}, "run_times": {"this_property": ["Our DFT code, r²SCAN single point, 161 runs (spin-polarised): from 36 s (20 atoms, 192 k-points) to 4.1 min (40 atoms, 96 k-points) on 16 vCPUs, summing to 5.8 h.", "phonopy, phonon spectrum and thermal properties from given force constants (20 atoms): 2 s on 4 vCPUs (AMD EPYC).", "phonopy, phonon density of states from given force constants (20 atoms): 2 s on 4 vCPUs (AMD EPYC).", "Together these used 93 vCPU-hours."]}}